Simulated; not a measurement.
{"material": "Pmmn Cu₃Al(100) on Cmc2₁ Si₂N₂O(010)", "family": "metals on semiconductors and insulators", "design": {"substrate": "Si2N2O", "film": "Cu3Al", "fit": 1}, "method": "One abrupt interface between two stoichiometric slabs in vacuum, at 0 K, with the film strained to the substrate. Indices are on the axes of each space group's standard setting. Each crystal was relaxed beforehand in r²SCAN+rVV10 in VASP. The learned potential PET-MAD ranked its faces and endings, and with D3 chose the arrangement, and but for magnetic metals and some other magnets set the film's thinning and inner displacements and each slab's far face, which DFT holds as they are. r²SCAN+rVV10 in our DFT code (PAW, 480 eV, dipole correction) relaxed up to 6 Å on each side of the interface, and the same atoms of each slab alone, for up to three pairs of endings. The values are those of the pair with the highest work of separation less the cost of its two cuts, which is the potential's less what the bare slabs gain in DFT. Band edges are those of the unstrained bulk crystals in HSE06, plus any spin–orbit shift from r²SCAN in VASP, lined up by the atoms' potentials in each slab's middle, and followed to the interface along any field there.", "check_against_measurements": {"summary": "The barriers were compared with published measurements on 249 pairs, whatever face was measured and with a pair's two barriers related by its measured gap, and were 0.45 eV off for electrons and 0.53 for holes (root mean square), with the largest misses on wide gaps. Their differences between two substrates under one metal beat predicting none, though for electrons only narrowly without the gaps of over 5 eV, but those between two metals on one substrate didn't: they were 0.44 eV off against 0.38, though 70% of those measured at 0.2 eV or more had the right sign. The works were compared with those of 62 pairs, mostly from liquid drops on ceramics or glass and then raised by 28% (the median by which the solid metals' calculated surface energies exceed their liquids' measured surface tensions), and were 0.76 J/m² too high on average, most of all on nitrides, SiC and diamond, and their differences were worse than predicting none (1.04 against 0.54 J/m²). The dipole is unchecked. Where two metals' barriers were calculated to differ by 0.65 eV or more, the measured difference was typically a third of that, so a ranking of metals is the calculation's, and may not hold in real contacts. The 25 electron barriers that were calculated at 0.6 eV or less, with 1.5 eV or more for holes, were 0.5 eV too low on average. About a fifth of the library was added after this comparison: most of its magnets, ordered alloys and semimetals, every crystal of over 24 atoms, and those with Pr, Nd or a noble gas. Eleven electron barriers with those metals, seven of them Cr's, were then 0.77 eV off, or 0.43 without Cr on BN, which was 2.2 eV too low. Three more were stopped unfinished.", "properties": {"electron barrier": {"bar": "missed, with an error in a change of substrate of 0.63 eV, against a bar of 0.40 and 1.31 for predicting no change", "least_change_taken_as_resolved": "0.65 eV"}, "hole barrier": {"bar": "missed, with an error in a change of substrate of 0.80 eV, against a bar of 0.40 and 1.71 for predicting no change", "least_change_taken_as_resolved": "0.8 eV"}}, "failed": {"a barrier's change between two metals on one substrate": "an error of 0.44 eV, against a bar of 0.40 and 0.38 for predicting no change", "work of separation": "an error in a change of 1.04 J/m², against a bar of 0.45 and 0.54 for predicting no change"}}, "known_limit": "Against measurements of liquid metals on crystals with a gap, this method's works of separation did worse than predicting no change. They are those of ideal, clean faces, and can be many times the measured ones, above all on diamond, SiC and nitrides.", "warnings": ["Nothing tests how far the two crystals would react in time, or whether this interface could be grown. Other faces, endings or oxygen contents can give very different values."], "substrate": {"formula": "Si2N2O", "space_group": "Cmc2_1", "lattice_lengths_A": [8.874, 5.489, 4.849], "face": "(010)", "cells_in_the_ending": 1, "outer_planes_before_relaxing": "Si₂N₂, O at 0.5 Å, O at 0.9 Å, Si₂N₂ at 1.3 Å", "on_the_relaxed_bare_face": "each element's outermost atom lies at a depth of 0.0 Å for N, 0.0 Å for O and 0.4 Å for Si", "hse06_gap_eV": 6.65, "r2scan_rvv10_gap_without_spin_orbit_coupling_eV": 5.54, "spin_orbit_coupling_included": false, "bare_ionisation_energy_eV": 7.91, "bare_electron_affinity_eV": 1.26}, "film": {"formula": "Cu3Al", "space_group": "Pmmn", "lattice_lengths_A": [4.175, 5.096, 4.498], "face": "(100)", "cells_in_the_ending": 1, "outer_planes_before_relaxing": "Cu₃Al, Cu₃Al at 2.1 Å", "on_the_relaxed_bare_face": "each element's outermost atom lies at a depth of 0.0 Å for Al and 0.2 Å for Cu", "note": "The lattice lengths are the unstrained crystal's, and the bare levels the strained film's.", "bare_work_function_eV": 4.97}, "fit": "2 cells of Cu₃Al(100) on 1 of Si₂N₂O(010), with [010] along [001], in 43.0 Å² and 118 atoms; the film is strained by −1.4% and −4.9% in the plane and +1.5% along its normal", "values": {"electron_barrier_eV": 4.45, "hole_barrier_eV": 2.2, "work_of_separation_J_per_m2": 2.02, "shortest_distance_across_A": 1.84, "interface_dipole_eV": -0.75}, "standard_errors": {"work_of_separation_J_per_m2": 0.07, "electron_barrier_eV": 0.07, "hole_barrier_eV": 0.07, "interface_dipole_eV": 0.32, "shortest_distance_across_A": 0.01}, "definitions": {"electron_barrier_eV": "The substrate's conduction edge less the Fermi level.", "hole_barrier_eV": "The Fermi level less the substrate's valence edge.", "work_of_separation_J_per_m2": "The energy to part the interface into two relaxed slabs, with the film still strained.", "shortest_distance_across_A": "The shortest distance between an atom of the substrate and one of the film.", "interface_dipole_eV": "How far joining raises the film's levels against the substrate's, from where a common vacuum level puts them.", "standard_errors": "Rough allowances for tied endings, a field in a slab, charge in r²SCAN's bands or a semimetal's gap on the k-mesh. They aren't statistical, and leave out the method's own error."}, "search": ["the learned potential PET-MAD, with D3's dispersion, relaxed 32 placings of 2 pairs of endings, and has a work of separation of 2.20 J/m² for this one", "Si₂N₂O ends, before relaxing and in one cell of its face, in Si₂N₂, O at 0.5 Å, O at 0.9 Å, Si₂N₂ at 1.3 Å", "Cu₃Al ends, before relaxing and in one cell of its face, in Cu₃Al, Cu₃Al at 2.1 Å"], "other_endings": ["in the same DFT with Si₂N₂O ending in O, Si₂N₂ at 0.4 Å, Si₂N₂ at 1.9 Å, O at 2.3 Å, which ranks 0.06 J/m² behind: electron barrier 4.32 eV, hole barrier 2.33 eV, dipole −0.11 eV and work of separation 2.17 J/m², with a bare ionisation energy of 7.41 eV for Si₂N₂O and Al–N nearest across (its joined cell's furthest atom, of Al, moved 0.64 Å)", "another pair of endings ties with the first, in this ranking or in the potential's alone, so its values could have come first"], "bonding": "shortest distance across 1.84 Å (Al–N, the film's atom first); contacts within 1.17 times their covalent radii and 0.7 Å of both atoms' shortest: Al–N 4.6 per nm² at 1.84 Å, Cu–Si 4.6 per nm² at 2.39 Å", "structure": {"cell_A": [[4.849, 0.0, 0.0], [0.0, 8.874, 0.0], [0.0, 0.0, 44.8]], "symbols": "N N Si Si O O Si Si N N N N Si Si O O Si Si N N N N Si Si O O Si Si N N N N Si Si O O Si Si N N N N Si Si O O Si Si N N N N Si Si O O Si Si N N N N Si Si O O Si Si N N Cu Cu Cu Al Cu Cu Cu Al Cu Cu Cu Al Cu Cu Cu Al Cu Cu Cu Al Cu Cu Cu Al Cu Cu Cu Al Cu Cu Cu Al Cu Cu Cu Al Cu Cu Cu Al Cu Cu Cu Al Cu Cu Cu Al", "substrate_atoms": 70, "positions_from_the_learned_potential_A": [[3.15, 6.3, 7.12], [3.15, 2.57, 7.12], [4.65, 5.89, 7.48], [4.65, 2.98, 7.48], [0.42, 4.44, 7.11], [2.53, 0.0, 8.02], [2.44, 7.27, 8.29], [2.44, 1.61, 8.29], [0.77, 6.82, 8.5], [0.77, 2.06, 8.51], [3.17, 1.9, 9.87], [3.17, 6.98, 9.87], [4.85, 1.57, 10.0], [4.85, 7.3, 10.0], [0.31, 8.87, 10.24], [2.67, 4.44, 10.74], [2.43, 2.86, 11.09], [2.43, 6.02, 11.09], [0.75, 2.5, 11.24], [0.75, 6.38, 11.24], [3.17, 6.37, 12.6], [3.17, 2.51, 12.6], [4.85, 6.0, 12.75], [4.85, 2.87, 12.75], [0.25, 4.44, 13.09], [2.68, 0.0, 13.49], [2.42, 7.31, 13.84], [2.42, 1.57, 13.84], [0.75, 6.94, 13.98], [0.75, 1.93, 13.98], [3.17, 1.93, 15.35], [3.17, 6.94, 15.35], [4.85, 1.57, 15.5], [4.85, 7.31, 15.5], [0.25, 0.0, 15.84], [2.68, 4.44, 16.24], [2.42, 2.87, 16.58], [2.42, 6.0, 16.58], [0.75, 2.51, 16.73], [0.75, 6.37, 16.73], [3.17, 6.37, 18.09], [3.17, 2.51, 18.09], [4.85, 6.0, 18.24], [4.85, 2.87, 18.24], [0.25, 4.44, 18.58], [2.68, 0.0, 18.98], [2.42, 7.31, 19.32], [2.42, 1.57, 19.32], [0.75, 6.94, 19.47], [0.75, 1.93, 19.47], [3.17, 1.94, 20.84], [3.17, 6.94, 20.84], [4.84, 1.57, 20.98], [4.84, 7.31, 20.98], [0.24, 8.87, 21.3], [2.68, 4.44, 21.75], [2.42, 2.87, 22.09], [2.42, 6.0, 22.08], [0.75, 2.51, 22.19], [0.75, 6.36, 22.19], [3.18, 6.37, 23.6], [3.18, 2.5, 23.6], [0.0, 6.02, 23.71], [0.0, 2.86, 23.71], [0.25, 4.44, 24.02], [2.67, 0.0, 24.43], [2.41, 7.31, 24.84], [2.42, 1.57, 24.85], [0.75, 6.94, 24.92], [0.75, 1.97, 24.94], [0.15, 0.89, 37.57], [3.79, 7.54, 37.57], [1.36, 7.54, 37.57], [2.58, 0.89, 37.69], [2.57, 6.72, 35.45], [3.78, 0.07, 35.46], [1.37, 0.07, 35.46], [0.14, 6.73, 35.46], [0.15, 0.88, 33.35], [3.79, 7.54, 33.35], [1.36, 7.54, 33.35], [2.57, 0.87, 33.35], [2.58, 6.73, 31.27], [3.79, 0.07, 31.26], [1.36, 0.06, 31.24], [0.15, 6.72, 31.24], [0.13, 0.91, 29.07], [3.81, 7.55, 29.17], [1.37, 7.5, 29.14], [2.57, 0.88, 29.23], [2.68, 6.69, 27.12], [3.78, 0.03, 27.06], [1.39, 0.03, 27.18], [0.18, 6.71, 26.68], [0.15, 5.32, 37.57], [3.79, 3.1, 37.57], [1.36, 3.1, 37.57], [2.58, 5.33, 37.69], [2.57, 2.28, 35.45], [3.78, 4.51, 35.46], [1.37, 4.51, 35.46], [0.14, 2.3, 35.46], [0.15, 5.31, 33.35], [3.79, 3.1, 33.35], [1.36, 3.1, 33.35], [2.57, 5.31, 33.35], [2.57, 2.3, 31.28], [3.79, 4.51, 31.25], [1.36, 4.5, 31.22], [0.16, 2.29, 31.23], [0.16, 5.35, 29.04], [3.8, 3.11, 29.16], [1.36, 3.08, 29.08], [2.59, 5.31, 29.19], [2.69, 2.24, 27.12], [3.83, 4.46, 27.04], [1.43, 4.48, 27.06], [0.19, 2.25, 26.69]], "relaxed_positions_A": [[3.15, 6.3, 7.12], [3.15, 2.57, 7.12], [4.65, 5.89, 7.48], [4.65, 2.98, 7.48], [0.42, 4.44, 7.11], [2.53, 0.0, 8.02], [2.44, 7.27, 8.29], [2.44, 1.61, 8.29], [0.77, 6.82, 8.5], [0.77, 2.06, 8.51], [3.17, 1.9, 9.87], [3.17, 6.98, 9.87], [4.85, 1.57, 10.0], [4.85, 7.3, 10.0], [0.31, 8.87, 10.24], [2.67, 4.44, 10.74], [2.43, 2.86, 11.09], [2.43, 6.02, 11.09], [0.75, 2.5, 11.24], [0.75, 6.38, 11.24], [3.17, 6.37, 12.6], [3.17, 2.51, 12.6], [4.85, 6.0, 12.75], [4.85, 2.87, 12.75], [0.25, 4.44, 13.09], [2.68, 0.0, 13.49], [2.42, 7.31, 13.84], [2.42, 1.57, 13.84], [0.75, 6.94, 13.98], [0.75, 1.93, 13.98], [3.17, 1.93, 15.35], [3.17, 6.94, 15.35], [4.85, 1.57, 15.5], [4.85, 7.31, 15.5], [0.25, 0.0, 15.84], [2.68, 4.44, 16.24], [2.42, 2.87, 16.58], [2.42, 6.0, 16.58], [0.75, 2.51, 16.73], [0.75, 6.37, 16.73], [3.17, 6.37, 18.09], [3.17, 2.51, 18.09], [4.85, 6.0, 18.24], [4.85, 2.87, 18.24], [0.25, 4.44, 18.58], [2.68, 0.0, 18.98], [2.42, 7.31, 19.32], [2.42, 1.57, 19.32], [0.75, 6.94, 19.47], [0.75, 1.93, 19.47], [3.17, 1.93, 20.84], [3.17, 6.94, 20.84], [4.84, 1.56, 20.98], [4.84, 7.31, 20.98], [0.25, 8.87, 21.32], [2.69, 4.44, 21.75], [2.42, 2.87, 22.08], [2.41, 6.0, 22.08], [0.74, 2.52, 22.19], [0.74, 6.35, 22.19], [3.16, 6.37, 23.6], [3.17, 2.5, 23.61], [-0.01, 6.01, 23.69], [-0.01, 2.87, 23.7], [0.23, 4.44, 24.04], [2.64, 0.0, 24.44], [2.39, 7.31, 24.85], [2.4, 1.57, 24.86], [0.72, 6.92, 24.92], [0.74, 1.98, 24.94], [0.19, 0.89, 37.67], [3.83, 7.54, 37.67], [1.4, 7.54, 37.67], [2.61, 0.89, 37.79], [2.61, 6.72, 35.56], [3.81, 0.07, 35.56], [1.4, 0.07, 35.56], [0.18, 6.74, 35.56], [0.18, 0.88, 33.46], [3.82, 7.54, 33.46], [1.4, 7.54, 33.46], [2.61, 0.87, 33.46], [2.6, 6.74, 31.36], [3.8, 0.06, 31.35], [1.38, 0.06, 31.31], [0.18, 6.71, 31.33], [0.18, 0.91, 29.12], [3.86, 7.56, 29.23], [1.42, 7.51, 29.2], [2.62, 0.89, 29.3], [2.73, 6.69, 27.13], [3.83, 0.02, 27.1], [1.44, 0.02, 27.23], [0.23, 6.69, 26.68], [0.19, 5.32, 37.67], [3.83, 3.1, 37.67], [1.4, 3.1, 37.67], [2.61, 5.33, 37.79], [2.61, 2.28, 35.56], [3.81, 4.51, 35.56], [1.4, 4.51, 35.56], [0.18, 2.3, 35.56], [0.18, 5.31, 33.46], [3.82, 3.1, 33.46], [1.4, 3.1, 33.46], [2.61, 5.31, 33.46], [2.6, 2.3, 31.37], [3.81, 4.5, 31.33], [1.39, 4.49, 31.29], [0.18, 2.27, 31.31], [0.2, 5.35, 29.13], [3.84, 3.11, 29.22], [1.41, 3.08, 29.15], [2.64, 5.33, 29.26], [2.73, 2.22, 27.14], [3.88, 4.46, 27.13], [1.47, 4.48, 27.15], [0.24, 2.24, 26.7]], "largest_force_eV_per_A": 0.041}, "run_times": ["structure search with the learned potential PET-MAD and D3 (118 atoms): 687 s on 16 vCPUs (AMD EPYC).", "r²SCAN+rVV10 potentials and edges of a bulk crystal in our DFT code (10 atoms): 12 s on 16 vCPUs (AMD EPYC).", "HSE06 band edges of a bulk crystal in our DFT code (10 atoms): 7 s on 16 vCPUs (AMD EPYC).", "r²SCAN+rVV10 relaxation of a slab in our DFT code, 5 runs (48 to 118 atoms): 46 to 386 s each on 16 vCPUs (AMD EPYC, Intel Xeon).", "r²SCAN+rVV10 single point of a slab in our DFT code, 5 runs (48 to 118 atoms): 44 to 850 s each on 16 vCPUs (AMD EPYC, Intel Xeon)."]}